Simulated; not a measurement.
{"formula": "CuAl5Se8", "space_group": "C2", "property": "elastic stiffness", "method": {"name": "r²SCAN, from the stresses under strains of about 1% with the atoms relaxed, at 0 K", "program": "dft", "known_error": "In our tests of r²SCAN on semiconductors and insulators without moments, the bulk modulus was typically 6% from the measured one (167 crystals), and the shear modulus 4%, mostly too high (57)."}, "notes": ["The constants are the independent ones, in Voigt's notation, with x along a and y in the plane of a and b.", "The first three moduli are a polycrystal's, as Hill's means of Reuss's and Voigt's bounds, and they give the sound speeds and the Debye temperature. The hydrostatic bulk modulus is a single crystal's, in the limit of zero pressure. The minimum conductivity is Cahill's estimate of what vibrations alone would carry in the same solid fully disordered, at high temperature, and isn't the crystal's.", "An elastically stable crystal can still have unstable vibrations.", "The remaining notes are on the crystal's structure and ground state.", "r²SCAN puts Cu's and Ag's filled d levels too high, so such a compound's gap is typically 0.6 to 1.1 eV too narrow, and can close."], "values": {"bulk_modulus_GPa": 45.5, "shear_modulus_GPa": 27.2, "young_modulus_GPa": 68.1, "poisson_ratio": 0.25, "elastically_stable": true, "elastic_constants_GPa": {"C11": 87.2, "C12": 35.5, "C13": 12.0, "C22": 70.2, "C23": 35.0, "C33": 87.3, "C44": 37.6, "C55": 17.0, "C66": 38.0, "C15": 0.4, "C25": 0.0, "C35": -0.2, "C46": 0.2}, "density_g_per_cm3": 4.12, "hydrostatic_bulk_modulus_GPa": 45.4, "bulk_modulus_bounds_GPa": [45.4, 45.5], "shear_modulus_bounds_GPa": [25.1, 29.3], "universal_anisotropy_index": 0.84, "bulk_over_shear_modulus": 1.67, "young_moduli_along_x_y_z_GPa": [68.8, 45.2, 69.4], "linear_compressibilities_along_x_y_z_per_TPa": [7.78, 6.41, 7.81], "longitudinal_sound_speed_km_per_s": 4.45, "transverse_sound_speed_km_per_s": 2.57, "mean_sound_speed_km_per_s": 2.85, "debye_temperature_K": 295, "minimum_lattice_thermal_conductivity_W_per_m_K": 0.64}, "structure": {"cell": {"a": 7.825, "b": 10.919, "c": 7.829, "beta": 90.22}, "sites": [["Cu", "2a", 0, 0, 0], ["Al", "2a", 0, 0.5138, 0], ["Al", "2b", 0, 0.502, 0.5], ["Al", "2b", 0, 0.9884, 0.5], ["Al", "4c", 0.2379, 0.7514, 0.2439], ["Se", "4c", 0.0023, 0.3729, 0.2481], ["Se", "4c", 0.0131, 0.8698, 0.7503], ["Se", "4c", 0.2462, 0.1287, 0.4942], ["Se", "4c", 0.2479, 0.1322, 0.0074]], "relaxed_in": "r²SCAN", "starting_structure": "a guess, made by putting other elements into another crystal's structure, and relaxing or resizing it with learned potentials"}, "ground_state": {"method": "r²SCAN", "program": "dft", "energy_above_hull_meV_per_atom": 0, "magnetic_order": "none"}, "run_times": {"this_property": ["r²SCAN relaxation in a fixed cell for the elastic constants, 9 runs (14 atoms, 60 k-points): from 19 s (4 steps) to 44 s (5 steps) on 16 vCPUs (AMD EPYC), summing to 4.6 min."]}}